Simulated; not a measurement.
{"material": "Ima2 Ba₂In₂O₅(100) on Pnnm CaBr₂(010)", "family": "junctions of semiconductors and insulators", "design": {"substrate": "CaBr2", "film": "Ba2In2O5", "fit": 1}, "method": "One abrupt interface between two stoichiometric slabs in vacuum, at 0 K, with the film strained to the substrate. Indices are on the axes of each space group's standard setting. Each crystal was relaxed beforehand in r²SCAN+rVV10 in VASP. The learned potential PET-MAD ranked its faces and endings, and with D3 chose the arrangement, and but for magnetic metals and some other magnets set the film's thinning and inner displacements and each slab's far face, which DFT holds as they are. r²SCAN+rVV10 in our DFT code (PAW, 480 eV, dipole correction) relaxed up to 6 Å on each side of the interface, and the same atoms of each slab alone, for up to three pairs of endings. The values are those of the pair with the highest work of separation less the cost of its two cuts, which is the potential's less what the bare slabs gain in DFT. Band edges are those of the unstrained bulk crystals in HSE06, plus any spin–orbit shift from r²SCAN in VASP, lined up by the atoms' potentials in each slab's middle, and followed to the interface along any field there.", "check_against_measurements": {"summary": "The valence offsets were compared with published measurements on 103 pairs, whatever face was measured, and the conduction offsets on 40, many of them derived from measured gaps. They were 0.91 and 0.93 eV off (root mean square). Half of the valence offsets were within 0.38 eV, but 19 missed by over 1 eV, and the worst by 3.9 eV. Sorted afterwards, those with a face that is said to be made neutral by a partly filled plane, or with a warning of a field, did no better than predicting no change, and those with a gap of over 6 eV were about 1.2 eV off. The work and the dipole are unchecked. About a fifth of the library was added after this comparison: most of its magnets, ordered alloys and semimetals, every crystal of over 24 atoms, and those with Pr, Nd or a noble gas.", "properties": {"valence offset": {"bar": "missed, with a mean error in a change of 0.92 eV, against a bar of 0.35 and 1.76 for predicting no change", "least_change_taken_as_resolved": "0.95 eV"}, "conduction offset": {"bar": "missed, with a mean error in a change of 0.70 eV, against a bar of 0.35 and 1.42 for predicting no change", "least_change_taken_as_resolved": "0.95 eV"}}}, "known_limit": "Our DFT code often warns that a k-mesh, which is shifted off Γ, lacks the crystal's symmetry. For 107 bulk crystals with that warning, the HSE06 gaps were within 0.1 eV of VASP's. Its effect on the slabs is untested.", "warnings": ["Nothing tests how far the two crystals would react in time, or whether this interface could be grown. Other faces, endings or oxygen contents can give very different values."], "caution": "Some of these results are doubtful; see the notes after them.", "substrate": {"formula": "CaBr2", "space_group": "Pnnm", "lattice_lengths_A": [6.596, 6.896, 4.333], "face": "(010)", "cells_in_the_ending": 1, "outer_planes_before_relaxing": "Br, Ca at 1.2 Å, Br at 2.4 Å", "on_the_relaxed_bare_face": "each element's outermost atom lies at a depth of 0.0 Å for Br and 1.3 Å for Ca", "hse06_gap_eV": 5.89, "r2scan_rvv10_gap_without_spin_orbit_coupling_eV": 5.06, "spin_orbit_coupling_included": true, "bare_ionisation_energy_eV": 8.03, "bare_electron_affinity_eV": 2.15}, "film": {"formula": "Ba2In2O5", "space_group": "Ima2", "lattice_lengths_A": [16.691, 6.109, 5.96], "face": "(100)", "cells_in_the_ending": 1, "outer_planes_before_relaxing": "InO, O₂ at 1.9 Å, Ba₂ at 2.4 Å (the cut goes through a plane of In₂O₂, and leaves it partly filled, with InO)", "on_the_relaxed_bare_face": "each element's outermost atom lies at a depth of 0.0 Å for O, 0.1 Å for In and 2.2 Å for Ba", "note": "The lattice lengths are the unstrained crystal's, and the bare levels the strained film's.", "hse06_gap_eV": 2.18, "r2scan_rvv10_gap_without_spin_orbit_coupling_eV": 1.34, "spin_orbit_coupling_included": true, "bare_ionisation_energy_eV": 5.76, "bare_electron_affinity_eV": 3.59}, "fit": "3 cells of Ba₂In₂O₅(100) on 4 of CaBr₂(010), with [01-1] along [001], in 114.3 Å² and 234 atoms; the film is strained by +3.8% and +0.8% in the plane and −1.9% along its normal", "values": {"valence_offset_eV": 0.87, "conduction_offset_eV": -2.84, "work_of_separation_J_per_m2": 1.17, "shortest_distance_across_A": 2.15, "interface_dipole_eV": -1.4, "alignment": "straddling (type I), with the lower conduction edge in Ba₂In₂O₅ and the higher valence edge in Ba₂In₂O₅"}, "standard_errors": {}, "definitions": {"valence_offset_eV": "The film's valence edge less the substrate's.", "conduction_offset_eV": "The film's conduction edge less the substrate's.", "work_of_separation_J_per_m2": "The energy to part the interface into two relaxed slabs, with the film still strained.", "shortest_distance_across_A": "The shortest distance between an atom of the substrate and one of the film.", "interface_dipole_eV": "How far joining raises the film's levels against the substrate's, from where a common vacuum level puts them."}, "search": ["the learned potential PET-MAD, with D3's dispersion, relaxed 32 placings, and has a work of separation of 1.15 J/m² for this one", "CaBr₂ ends, before relaxing and in one cell of its face, in Br, Ca at 1.2 Å, Br at 2.4 Å", "Ba₂In₂O₅ ends, before relaxing and in one cell of its face, in InO, O₂ at 1.9 Å, Ba₂ at 2.4 Å (the cut goes through a plane of In₂O₂, and leaves it partly filled, with InO)"], "other_endings": [], "bonding": "shortest distance across 2.15 Å (O–Ca, the film's atom first); contacts within 1.17 times their covalent radii and 0.7 Å of both atoms' shortest: O–Ca 7.9 per nm² at 2.15–2.42 Å, In–Br 5.2 per nm² at 2.53–2.61 Å", "structure": {"cell_A": [[-8.666, 0.0, 0.0], [-4.333, -13.191, 0.0], [0.0, 0.0, 60.48]], "symbols": "Br Ca Br Br Ca Br Br Ca Br Br Ca Br Br Ca Br Br Ca Br Br Ca Br Br Ca Br Br Ca Br Br Ca Br Br Ca Br Br Ca Br Br Ca Br Br Ca Br Br Ca Br Br Ca Br Br Ca Br Br Ca Br Br Ca Br Br Ca Br Br Ca Br Br Ca Br Br Ca Br Br Ca Br In O O O Ba Ba O O In In O O Ba Ba O O In In O O O O Ba Ba O O In In O O Ba Ba O O In In O O O O Ba Ba O O In In O O Ba Ba O O In O In O O O Ba Ba O O In In O O Ba Ba O O In In O O O O Ba Ba O O In In O O Ba Ba O O In In O O O O Ba Ba O O In In O O Ba Ba O O In O In O O O Ba Ba O O In In O O Ba Ba O O In In O O O O Ba Ba O O In In O O Ba Ba O O In In O O O O Ba Ba O O In In O O Ba Ba O O In O", "substrate_atoms": 72, "positions_from_the_learned_potential_A": [[-8.66, -2.04, 7.36], [-6.49, -3.25, 8.67], [-8.66, -5.0, 9.63], [-6.5, -1.62, 11.0], [-8.66, -6.6, 12.02], [-6.5, -5.11, 13.21], [-8.67, -1.81, 14.26], [-6.5, -3.3, 15.46], [-8.67, -4.78, 16.66], [-6.5, -1.49, 17.71], [-8.67, -6.6, 18.91], [-6.5, -5.11, 20.11], [-8.67, -1.81, 21.16], [-6.43, -3.1, 22.5], [-8.54, -3.49, 24.5], [-6.2, -0.5, 23.7], [-8.18, -2.67, 27.78], [-9.38, -13.0, 26.96], [-4.33, -2.04, 7.36], [-2.16, -3.25, 8.67], [-4.33, -5.0, 9.63], [-2.16, -1.62, 11.0], [-4.33, -6.6, 12.02], [-2.17, -5.11, 13.21], [-4.33, -1.81, 14.26], [-2.17, -3.3, 15.46], [-4.33, -4.78, 16.66], [-2.17, -1.49, 17.71], [-4.33, -6.6, 18.91], [-2.17, -5.11, 20.11], [-4.33, -1.81, 21.16], [-2.23, -3.08, 22.59], [-4.37, -4.45, 23.94], [-2.58, -0.62, 23.97], [-4.58, -5.46, 27.34], [-2.44, -3.09, 26.91], [-8.66, -8.64, 7.36], [-6.49, -9.84, 8.67], [-8.66, -11.59, 9.63], [-6.5, -8.21, 11.0], [-4.33, -0.0, 12.02], [-6.5, -11.71, 13.21], [-8.67, -8.41, 14.26], [-6.5, -9.89, 15.46], [-8.67, -11.38, 16.66], [-6.5, -8.08, 17.71], [-4.33, 0.0, 18.91], [-6.5, -11.71, 20.11], [-8.67, -8.41, 21.16], [-6.56, -9.96, 22.33], [-8.63, -10.27, 24.25], [-6.67, -6.75, 25.83], [-8.66, -10.29, 27.77], [-6.04, -10.3, 26.99], [-4.33, -8.64, 7.36], [-10.83, -9.84, 8.67], [-4.33, -11.59, 9.63], [-10.83, -8.21, 11.0], [-8.66, -0.0, 12.02], [-10.83, -11.71, 13.21], [-4.33, -8.41, 14.26], [-10.83, -9.89, 15.46], [-4.33, -11.38, 16.66], [-10.83, -8.08, 17.71], [0.0, 0.0, 18.91], [-10.83, -11.71, 20.11], [-4.33, -8.41, 21.16], [-10.78, -9.99, 22.37], [-4.36, -10.91, 23.84], [-10.75, -6.49, 26.0], [-8.67, -0.49, 24.85], [-11.26, -9.74, 26.78], [-3.66, -1.55, 52.41], [-2.47, -0.3, 53.12], [-4.47, -11.15, 50.86], [-8.14, -10.77, 50.41], [-6.54, -8.81, 50.09], [-6.39, -12.8, 50.21], [-2.08, -2.01, 48.51], [-8.6, -13.09, 48.46], [-4.19, -10.83, 48.22], [-8.58, -10.86, 48.39], [-12.87, -13.0, 48.22], [-6.32, -10.83, 48.14], [-10.64, -12.94, 46.54], [-6.44, -13.08, 46.55], [-3.85, -1.88, 46.09], [-8.68, -11.18, 46.09], [-8.38, -1.61, 44.23], [-4.61, -10.99, 44.23], [-5.16, -13.01, 44.23], [-6.36, -9.84, 44.23], [-8.69, -11.18, 42.37], [-3.85, -1.88, 42.37], [-6.44, -13.08, 41.91], [-10.64, -12.94, 41.92], [-6.34, -10.8, 40.29], [-12.87, -13.04, 40.28], [-8.52, -10.83, 40.14], [-4.18, -10.83, 40.14], [-8.54, -13.04, 40.0], [-2.01, -2.01, 39.99], [-6.31, -12.94, 38.36], [-6.44, -8.68, 38.37], [-8.18, -10.67, 37.91], [-4.35, -11.18, 37.9], [-4.05, -1.61, 36.04], [-8.94, -2.19, 36.04], [-9.49, -13.01, 36.05], [-2.03, -1.04, 36.04], [-4.35, -11.18, 34.19], [-8.18, -10.67, 34.18], [-6.44, -8.68, 33.72], [-6.31, -12.94, 33.73], [-2.02, -2.02, 32.12], [-8.51, -13.03, 32.13], [-4.18, -10.85, 31.95], [-8.5, -10.84, 31.92], [-12.88, -13.03, 31.92], [-6.32, -10.77, 31.77], [-10.59, -13.0, 30.27], [-6.33, -13.12, 30.14], [-3.94, -1.76, 29.85], [-8.69, -11.02, 29.79], [-3.98, -11.69, 27.76], [-8.45, -0.36, 27.05], [-3.66, -10.34, 52.41], [-11.14, -9.09, 53.12], [-8.8, -6.75, 50.86], [-3.8, -6.37, 50.41], [-2.21, -4.42, 50.09], [-10.72, -8.4, 50.21], [-10.75, -10.81, 48.51], [-4.27, -8.69, 48.46], [-8.52, -6.44, 48.22], [-4.24, -6.46, 48.39], [-8.53, -8.6, 48.22], [-10.65, -6.43, 48.14], [-6.31, -8.54, 46.54], [-10.77, -8.68, 46.55], [-3.85, -10.67, 46.09], [-4.35, -6.79, 46.09], [-8.38, -10.4, 44.23], [-8.94, -6.59, 44.23], [-9.49, -8.62, 44.23], [-2.03, -5.44, 44.23], [-4.35, -6.78, 42.37], [-3.85, -10.67, 42.37], [-10.77, -8.68, 41.91], [-6.31, -8.54, 41.92], [-10.68, -6.4, 40.29], [-8.54, -8.64, 40.28], [-4.18, -6.44, 40.14], [-8.52, -6.44, 40.14], [-4.21, -8.64, 40.0], [-10.68, -10.8, 39.99], [-10.64, -8.54, 38.36], [-2.11, -4.28, 38.37], [-3.85, -6.27, 37.91], [-8.68, -6.79, 37.9], [-4.05, -10.4, 36.04], [-8.94, -10.99, 36.04], [-5.16, -8.62, 36.05], [-10.7, -9.84, 36.04], [-8.69, -6.78, 34.19], [-3.85, -6.27, 34.18], [-2.1, -4.29, 33.72], [-10.64, -8.54, 33.73], [-10.7, -10.81, 32.1], [-4.18, -8.61, 31.86], [-8.55, -6.46, 32.08], [-4.19, -6.4, 31.65], [-8.56, -8.61, 31.83], [-10.64, -6.44, 31.61], [-6.31, -8.64, 30.03], [-10.67, -8.81, 30.1], [-3.9, -11.09, 29.7], [-4.51, -6.18, 29.47], [-8.66, -6.5, 27.51], [-8.53, -8.21, 28.55], [-8.0, -5.94, 52.41], [-6.8, -4.69, 53.12], [-4.47, -2.35, 50.86], [-8.14, -1.98, 50.41], [-6.54, -0.02, 50.09], [-6.39, -4.01, 50.21], [-6.42, -6.41, 48.51], [-8.6, -4.3, 48.46], [-4.19, -2.04, 48.22], [-8.58, -2.06, 48.39], [-4.2, -4.21, 48.22], [-6.32, -2.04, 48.14], [-1.97, -4.14, 46.54], [-6.44, -4.28, 46.55], [-8.18, -6.27, 46.09], [-8.68, -2.39, 46.09], [-4.05, -6.0, 44.23], [-4.61, -2.19, 44.23], [-5.16, -4.22, 44.23], [-6.36, -1.04, 44.23], [-8.69, -2.38, 42.37], [-8.18, -6.27, 42.37], [-6.44, -4.29, 41.91], [-1.97, -4.14, 41.92], [-6.34, -2.01, 40.29], [-4.21, -4.24, 40.28], [-8.52, -2.04, 40.14], [-4.18, -2.04, 40.14], [-8.54, -4.24, 40.0], [-6.34, -6.4, 39.99], [-6.31, -4.14, 38.36], [-10.77, -13.08, 38.37], [-8.18, -1.88, 37.91], [-4.35, -2.39, 37.9], [-8.38, -6.0, 36.04], [-4.61, -6.59, 36.04], [-9.49, -4.22, 36.05], [-6.36, -5.44, 36.04], [-4.35, -2.38, 34.19], [-8.18, -1.88, 34.18], [-10.77, -13.08, 33.72], [-6.31, -4.14, 33.73], [-6.41, -6.49, 31.9], [-8.55, -4.3, 32.07], [-4.17, -2.03, 32.02], [-8.51, -2.02, 31.95], [-4.19, -4.24, 31.89], [-6.32, -2.02, 31.87], [-1.95, -4.08, 30.12], [-6.46, -4.25, 30.24], [-8.6, -4.81, 28.58], [-8.62, -2.07, 29.82], [-4.54, -2.07, 27.96], [-5.9, -3.53, 27.76]], "relaxed_positions_A": [[-8.66, -2.04, 7.36], [-6.49, -3.25, 8.67], [-8.66, -5.0, 9.63], [-6.5, -1.62, 11.0], [-8.66, -6.6, 12.02], [-6.5, -5.11, 13.21], [-8.67, -1.81, 14.26], [-6.5, -3.3, 15.46], [-8.67, -4.78, 16.66], [-6.5, -1.49, 17.71], [-8.67, -6.6, 18.91], [-6.5, -5.11, 20.11], [-8.67, -1.81, 21.16], [-6.43, -3.08, 22.49], [-8.53, -3.49, 24.52], [-6.22, -0.48, 23.69], [-8.14, -2.67, 27.74], [-9.42, -13.01, 26.95], [-4.33, -2.04, 7.36], [-2.16, -3.25, 8.67], [-4.33, -5.0, 9.63], [-2.16, -1.62, 11.0], [-4.33, -6.6, 12.02], [-2.17, -5.11, 13.21], [-4.33, -1.81, 14.26], [-2.17, -3.3, 15.46], [-4.33, -4.78, 16.66], [-2.17, -1.49, 17.71], [-4.33, -6.6, 18.91], [-2.17, -5.11, 20.11], [-4.33, -1.81, 21.16], [-2.23, -3.09, 22.58], [-4.38, -4.46, 23.91], [-2.61, -0.66, 24.03], [-4.6, -5.48, 27.39], [-2.41, -3.12, 26.91], [-8.66, -8.64, 7.36], [-6.49, -9.84, 8.67], [-8.66, -11.59, 9.63], [-6.5, -8.21, 11.0], [-4.33, -0.0, 12.02], [-6.5, -11.71, 13.21], [-8.67, -8.41, 14.26], [-6.5, -9.89, 15.46], [-8.67, -11.38, 16.66], [-6.5, -8.08, 17.71], [-4.33, 0.0, 18.91], [-6.5, -11.71, 20.11], [-8.67, -8.41, 21.16], [-6.55, -9.92, 22.33], [-8.63, -10.25, 24.26], [-6.64, -6.82, 25.86], [-8.68, -10.29, 27.76], [-6.07, -10.42, 26.98], [-4.33, -8.64, 7.36], [-10.83, -9.84, 8.67], [-4.33, -11.59, 9.63], [-10.83, -8.21, 11.0], [-8.66, -0.0, 12.02], [-10.83, -11.71, 13.21], [-4.33, -8.41, 14.26], [-10.83, -9.89, 15.46], [-4.33, -11.38, 16.66], [-10.83, -8.08, 17.71], [0.0, 0.0, 18.91], [-10.83, -11.71, 20.11], [-4.33, -8.41, 21.16], [-10.78, -10.0, 22.37], [-4.38, -10.9, 23.84], [-10.76, -6.5, 25.99], [-8.69, -0.48, 24.85], [-11.28, -9.74, 26.79], [-3.66, -1.56, 52.4], [-2.47, -0.31, 53.11], [-4.47, -11.16, 50.84], [-8.14, -10.78, 50.4], [-6.54, -8.83, 50.08], [-6.39, -12.81, 50.19], [-2.08, -2.03, 48.5], [-8.6, -13.1, 48.44], [-4.19, -10.85, 48.21], [-8.58, -10.87, 48.38], [-12.87, -13.02, 48.21], [-6.32, -10.85, 48.13], [-10.64, -12.95, 46.53], [-6.44, -13.09, 46.54], [-3.85, -1.89, 46.08], [-8.68, -11.2, 46.07], [-8.38, -1.62, 44.22], [-4.61, -11.0, 44.22], [-5.16, -13.03, 44.22], [-6.37, -9.85, 44.22], [-8.69, -11.19, 42.36], [-3.85, -1.89, 42.35], [-6.44, -13.09, 41.89], [-10.64, -12.95, 41.91], [-6.34, -10.81, 40.27], [-12.88, -13.05, 40.27], [-8.52, -10.85, 40.12], [-4.18, -10.85, 40.12], [-8.54, -13.05, 39.98], [-2.01, -2.02, 39.98], [-6.31, -12.95, 38.34], [-6.44, -8.69, 38.35], [-8.18, -10.68, 37.89], [-4.35, -11.2, 37.89], [-4.05, -1.62, 36.03], [-8.94, -2.21, 36.03], [-9.49, -13.03, 36.03], [-2.03, -1.06, 36.03], [-4.35, -11.19, 34.17], [-8.18, -10.68, 34.17], [-6.44, -8.7, 33.71], [-6.31, -12.95, 33.72], [-2.01, -2.04, 32.1], [-8.51, -13.04, 32.11], [-4.18, -10.86, 31.94], [-8.5, -10.85, 31.91], [-12.9, -13.04, 31.92], [-6.32, -10.78, 31.76], [-10.56, -13.01, 30.25], [-6.3, -13.13, 30.12], [-3.94, -1.77, 29.83], [-8.73, -11.0, 29.79], [-3.96, -11.71, 27.76], [-8.45, -0.38, 27.05], [-3.66, -10.35, 52.4], [-11.14, -9.11, 53.11], [-8.8, -6.76, 50.84], [-3.8, -6.39, 50.4], [-2.21, -4.43, 50.08], [-10.73, -8.42, 50.19], [-10.75, -10.82, 48.5], [-4.27, -8.71, 48.44], [-8.53, -6.45, 48.21], [-4.24, -6.47, 48.38], [-8.53, -8.62, 48.21], [-10.65, -6.45, 48.13], [-6.31, -8.56, 46.53], [-10.77, -8.69, 46.54], [-3.85, -10.68, 46.08], [-4.35, -6.8, 46.07], [-8.38, -10.41, 44.22], [-8.94, -6.6, 44.22], [-9.49, -8.63, 44.22], [-2.03, -5.45, 44.22], [-4.35, -6.79, 42.36], [-3.85, -10.68, 42.35], [-10.77, -8.7, 41.89], [-6.31, -8.56, 41.91], [-10.68, -6.42, 40.27], [-8.54, -8.65, 40.27], [-4.18, -6.45, 40.12], [-8.52, -6.45, 40.12], [-4.21, -8.66, 39.98], [-10.68, -10.81, 39.98], [-10.64, -8.56, 38.34], [-2.11, -4.3, 38.35], [-3.85, -6.29, 37.89], [-8.68, -6.8, 37.89], [-4.05, -10.41, 36.03], [-8.94, -11.0, 36.03], [-5.16, -8.63, 36.03], [-10.7, -9.85, 36.03], [-8.69, -6.79, 34.17], [-3.85, -6.29, 34.17], [-2.1, -4.3, 33.71], [-10.64, -8.56, 33.72], [-10.7, -10.81, 32.11], [-4.19, -8.62, 31.87], [-8.55, -6.46, 32.07], [-4.19, -6.41, 31.67], [-8.54, -8.61, 31.82], [-10.64, -6.43, 31.62], [-6.36, -8.65, 30.03], [-10.69, -8.79, 30.09], [-3.89, -11.12, 29.7], [-4.48, -6.21, 29.48], [-8.65, -6.5, 27.49], [-8.57, -8.21, 28.55], [-8.0, -5.96, 52.4], [-6.8, -4.71, 53.11], [-4.47, -2.37, 50.84], [-8.14, -1.99, 50.4], [-6.54, -0.03, 50.08], [-6.39, -4.02, 50.19], [-6.42, -6.42, 48.5], [-8.6, -4.31, 48.44], [-4.19, -2.05, 48.21], [-8.58, -2.08, 48.38], [-4.2, -4.22, 48.21], [-6.32, -2.05, 48.13], [-1.97, -4.16, 46.53], [-6.44, -4.3, 46.54], [-8.18, -6.29, 46.08], [-8.68, -2.4, 46.07], [-4.05, -6.02, 44.22], [-4.61, -2.21, 44.22], [-5.16, -4.23, 44.22], [-6.37, -1.06, 44.22], [-8.69, -2.4, 42.36], [-8.18, -6.29, 42.35], [-6.44, -4.3, 41.89], [-1.97, -4.16, 41.91], [-6.34, -2.02, 40.27], [-4.21, -4.26, 40.27], [-8.52, -2.06, 40.12], [-4.18, -2.05, 40.12], [-8.54, -4.26, 39.98], [-6.34, -6.42, 39.98], [-6.31, -4.16, 38.34], [-10.77, -13.09, 38.35], [-8.18, -1.89, 37.89], [-4.35, -2.4, 37.89], [-8.38, -6.02, 36.03], [-4.61, -6.6, 36.03], [-9.49, -4.23, 36.03], [-6.37, -5.45, 36.03], [-4.35, -2.4, 34.17], [-8.18, -1.89, 34.17], [-10.77, -13.09, 33.71], [-6.31, -4.16, 33.72], [-6.42, -6.49, 31.89], [-8.55, -4.31, 32.06], [-4.16, -2.04, 32.0], [-8.5, -2.02, 31.94], [-4.2, -4.25, 31.88], [-6.32, -2.02, 31.88], [-1.92, -4.08, 30.12], [-6.45, -4.25, 30.23], [-8.56, -4.82, 28.57], [-8.6, -2.08, 29.81], [-4.5, -2.08, 27.92], [-5.88, -3.53, 27.75]], "largest_force_eV_per_A": 0.04}, "notes_on_the_results": {"warnings": ["Alone, the slab of Ba₂In₂O₅ carries a field, by which its bare levels were moved 0.31 eV.", "Alone, the slab of Ba₂In₂O₅ has states deep in its gap, as a face that isn't fully reconstructed does. Its bare levels, the dipole and the work may therefore be far from a real surface's, and so may the line-up where the crystals hardly bond.", "The joined cell has rearranged, moving an atom of Br in CaBr₂ by 5.5 Å and an atom of O in Ba₂In₂O₅ by 1.9 Å, and another search could end elsewhere.", "The crystals have begun to react or mix, and the values include that. These atoms have lost at least half of their shortest bonds to their own crystal, and are bonded to the other: 1 Ca of CaBr₂ (from Br to O), 5 Br of CaBr₂ (from Ca to In) and 1 O of Ba₂In₂O₅ (from In to Ca).", "Alone, the slab of Ba₂In₂O₅ has rearranged, moving an atom of In by 4.0 Å. Its bare levels are that slab's, and the work is measured against it."]}, "run_times": ["structure search with the learned potential PET-MAD and D3 (234 atoms): 831 s on 16 vCPUs (AMD EPYC).", "r²SCAN+rVV10 potentials and edges of a bulk crystal in our DFT code, 2 runs (6 to 18 atoms): 4 to 17 s each on 16 vCPUs (AMD EPYC).", "HSE06 band edges of a bulk crystal in our DFT code (6 atoms): 7 s on 16 vCPUs (AMD EPYC).", "HSE06 band edges of a bulk crystal in our DFT code (18 atoms): 14 s on 60 vCPUs (AMD EPYC).", "r²SCAN+rVV10 relaxation of a slab in our DFT code, 3 runs (72 to 234 atoms): 60 to 510 s each on 16 vCPUs (AMD EPYC, Intel Xeon).", "r²SCAN+rVV10 single point of a slab in our DFT code (234 atoms): 402 s on 60 vCPUs (Intel Xeon).", "r²SCAN+rVV10 single point of a slab in our DFT code, 2 runs (72 to 162 atoms): 137 to 305 s each on 16 vCPUs (AMD EPYC, Intel Xeon)."]}